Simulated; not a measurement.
{"title": "Diffusion of I through Rh, as an interstitial", "series": ["I in elemental metals, between the sites", "Light impurities in Rh, between the sites"], "method": "Plane-wave PAW DFT in VASP 6.6.1, in a neutral periodic cell of the ideal crystal, of fixed size, with no spin–orbit coupling. The supercells have no spin, though PBEsol tested the guest's main structures for a moment. The learned potentials PET-OMat-S 1.0 and PET-MAD-S 1.6 proposed structures and shaped the optimiser's steps, and give none of the values. r²SCAN relaxed them with quicker settings: a coarse 2×2×2 k-mesh, a smearing of 0.2 eV, a cutoff of 400 eV, and softer PAW datasets, some with fewer semicore shells. Those also gave the guest's force constants, by central differences with the host held still. Its final energies are single points at 500 eV, with the recommended or harder datasets, on a 5×5×5 mesh in the coarse mesh's density (Harris's energy), extrapolated from a smearing of 0.1 eV to none. For those each structure was given any symmetry that it had within 0.1 Å, and stretched to those datasets' lattice, which was relaxed at 800 eV. r²SCAN+rVV10, PBEsol and RPBE gave single points at those structures on the coarse mesh, stretched to each one's own lattice (for r²SCAN+rVV10 only to first order, by the pressure), and take r²SCAN's correction for the mesh and its force constants. Each relaxed its own gases and elements.", "search": "Between them the potentials found 12 forms and tried 79 paths. r²SCAN's runs on those that could matter numbered 29 for single points, 3 for relaxations and 1 for searches for saddles. Each new saddle that converged was followed down to its ends. Twenty random cases were searched again, harder and from another seed but with the same potentials. They gave no path that was over 0.02 eV (1%) lower. The guest may push out a host atom that stays near, but the crystal has no other defect. In a real film, grain boundaries are often much faster than the lattice.", "definitions": "A migration barrier is the highest saddle of the lowest path found on which the guest can travel without end in those directions, over its lowest form. Directions are on the conventional cell's three axes. The diffusivity is a lone interstitial's, from harmonic transition-state theory for each hop found, summed over the crystal's network of them. It counts only the guest's own vibrations, and leaves out the host's, tunnelling, recrossing, expansion, melting and changes of phase. The theory fails where a barrier is under a few kT, and an error of 0.1 eV is 0.75 decades at 400 °C. The activation energy and D₀ are those of the tangent to ln D against 1/kT. The permeability is the interstitials' steady flux times a film's thickness, with 1 bar of each named gas on one side and no guest on the other. It assumes a dilute solution, surfaces in equilibrium with the gases, and that no compound of the guest forms, so under a reactive gas it's only a coefficient, to be scaled down to the guest's real activity. A relaxation volume is the defect's swelling of the crystal at a fixed shape: the rise in the cell's pressure times its volume, over the bulk modulus for an even scaling of the perfect crystal. A free crystal's can differ much where the crystal is anisotropic or its atoms shift under pressure, and a small one even in sign. The strain energy is roughly what the even swelling would release, and hasn't been taken off.", "known_errors": "We found no sound measurement for this sort of guest and host, so these values are unchecked. In tests, a still finer mesh moved barriers by up to 0.04 eV (3%) in eight cases, harder datasets at 600 eV by up to 0.01 eV (1%) in six, and a self-consistent density by as much in five. The fine mesh's own correction can be 0.2 eV (about 10%), so the path that the coarse one chose may not be quite the lowest. The cell's size wasn't tested. Relaxation volumes come from the coarse mesh, and were up to 12% off for five interstitials, and probably about 20% for copper's vacancy, though one doubtful test gave 50%. A hop that seemed to lie well under the highest had only one single point, which can miss its top.", "doubts": ["Some of these results are doubtful; see the notes after them."], "host": {"name": "Rh", "structure": "face-centred cubic", "space_group": "Fm-3m (225)", "r²SCAN lattice constants, Å": [3.806, 3.806, 3.806], "r²SCAN bulk modulus, under a uniform stretch with no relaxation, GPa": 282, "supercell": "108 sites, about 11 Å or more from their images"}, "traps": "In r²SCAN, a vacancy binds this guest by 7.76 eV. With vacancies in equilibrium, r²SCAN has only about 10^-44 of the guests as interstitials at 400 °C. So a measured diffusivity would be that much lower, unless the guest moves faster with vacancies, which wasn't calculated. Such traps lower the effective diffusivity, but not the steady permeation by interstitials.", "values": {"migration barrier in all three dimensions, eV": {"static": {"r²SCAN": 0.85, "r²SCAN+rVV10": 0.86, "PBEsol": 0.83, "RPBE": 0.79}, "with zero-point energies": {"r²SCAN": 0.82, "r²SCAN+rVV10": 0.83, "PBEsol": 0.8, "RPBE": 0.76}}, "agreement": "r²SCAN, r²SCAN+rVV10, PBEsol and RPBE put the lowest static barrier from 0.79 to 0.86 eV, a spread of 8% of r²SCAN's value.", "diffusivity": {"log₁₀ D, with D in m²/s": {"100 °C": {"r²SCAN": -17.7, "r²SCAN+rVV10": -17.5, "PBEsol": -16.7, "RPBE": -16.5}, "400 °C": {"r²SCAN": -12.7, "r²SCAN+rVV10": -12.6, "PBEsol": -12.1, "RPBE": -12.0}, "800 °C": {"r²SCAN": -10.4, "r²SCAN+rVV10": -10.4, "PBEsol": -10.0, "RPBE": -10.0}}, "activation energy at 400 °C, eV": {"r²SCAN": 0.83, "r²SCAN+rVV10": 0.81, "PBEsol": 0.75, "RPBE": 0.74}, "log₁₀ D₀ at 400 °C, with D₀ in m²/s": {"r²SCAN": -6.5, "r²SCAN+rVV10": -6.5, "PBEsol": -6.4, "RPBE": -6.5}}, "log₁₀ of the permeability, in atoms m⁻¹ s⁻¹": {"under I₂": {"100 °C": {"r²SCAN": -107.2, "r²SCAN+rVV10": -108.1, "PBEsol": -109.3, "RPBE": -100.4}, "400 °C": {"r²SCAN": -51.4, "r²SCAN+rVV10": -51.9, "PBEsol": -52.6, "RPBE": -47.6}, "800 °C": {"r²SCAN": -25.5, "r²SCAN+rVV10": -25.8, "PBEsol": -26.2, "RPBE": -23.1}}, "under HI and H₂": {"100 °C": {"r²SCAN": -108.9, "r²SCAN+rVV10": -109.6, "PBEsol": -111.1, "RPBE": -101.6}, "400 °C": {"r²SCAN": -52.5, "r²SCAN+rVV10": -52.9, "PBEsol": -53.8, "RPBE": -48.5}, "800 °C": {"r²SCAN": -26.4, "r²SCAN+rVV10": -26.6, "PBEsol": -27.1, "RPBE": -23.8}}}}, "the lowest form, in r²SCAN": {"form": "The guest lies 1.9 Å from the nearest site, which is one of Rh.", "guest's nearest atoms' distances, Å": {"Rh": [2.35, 2.35, 2.35, 2.35, 2.35, 2.35]}, "guest's Bader charge, e": 0.65, "guest's Bader volume, Å³": 14.4, "quanta of the guest's vibrations, meV": [31, 31, 31], "relaxation volume, Å³": 35.2, "strain energy of the fixed cell, eV": 0.73, "atoms around the guest (x y z from it, Å)": "Rh 0.00 0.00 -2.35; Rh 0.00 0.00 2.35; Rh -2.35 0.00 0.00; Rh 2.35 0.00 0.00; Rh 0.00 -2.35 0.00; Rh 0.00 2.35 0.00; Rh -1.91 -1.91 -1.91; Rh -1.91 1.91 -1.91; Rh 1.91 -1.91 -1.91; Rh 1.91 1.91 -1.91; Rh -1.91 -1.91 1.91; Rh -1.91 1.91 1.91; Rh 1.91 -1.91 1.91; Rh 1.91 1.91 1.91"}, "the highest saddle for travel in all three dimensions, in r²SCAN": {"on a hop in which": "an atom of Rh moves 1.69 Å, an atom of Rh moves 1.66 Å and an atom of Rh moves 1.03 Å", "form": "The guest is on a site of Rh, 0.09 Å from its centre. Site with no atom of its own within 0.7 Å: Rh (3.8 Å from the guest). An atom of Rh (4.0 Å from the guest) lies off the sites, or shares one. An atom of Rh (4.0 Å from the guest) lies off the sites, or shares one.", "guest's nearest atoms' distances, Å": {"Rh": [2.6, 2.65, 2.69, 2.71, 2.71, 2.73, 2.73, 2.78, 2.8, 2.8, 2.87, 2.87]}, "guest's Bader charge, e": 0.28, "guest's Bader volume, Å³": 16.7, "quanta of the guest's vibrations, meV": [14, 15, 18], "relaxation volume, Å³": 35.7, "strain energy of the fixed cell, eV": 0.75, "atoms around the guest (x y z from it, Å)": "Rh 1.56 0.00 -2.08; Rh 1.78 0.00 1.96; Rh -1.91 0.00 1.89; Rh -1.88 -1.95 -0.08; Rh -1.88 1.95 -0.08; Rh 0.03 -1.97 1.89; Rh 0.03 1.97 1.89; Rh -1.89 0.00 -2.04; Rh 2.01 -1.95 -0.10; Rh 2.01 1.95 -0.10; Rh -0.01 -2.01 -2.05; Rh -0.01 2.01 -2.05"}, "path": {"about": "These hops can be repeated without end, with any steps between forms that differ by under 0.35 Å, which are taken to have no barrier and aren't listed. Energies here are r²SCAN's with the quicker settings, which can be 0.1 eV or more off, over form A, which is the lowest. A form with no energy wasn't fully relaxed in DFT, and its shape may be a learned potential's.", "forms": {"A": {"energy, eV": 0.0, "form": "The guest lies 1.9 Å from the nearest site, which is one of Rh.", "guest's nearest atoms' distances, Å": {"Rh": [2.35, 2.35, 2.35, 2.35, 2.35, 2.35]}}, "B": {"energy, eV": -0.07, "form": "The guest is on a site of Rh, 0.56 Å from its centre. An atom of Rh (2.4 Å from the guest) lies off the sites, or shares one.", "guest's nearest atoms' distances, Å": {"Rh": [2.38, 2.48, 2.48, 2.48, 2.48, 2.82, 2.82, 2.82, 2.82]}}, "C": {"energy, eV": null, "form": "The guest is on a site of Rh, 0.02 Å from its centre. Site with no atom of its own within 0.7 Å: Rh (3.8 Å from the guest). An atom of Rh (4.0 Å from the guest) lies off the sites, or shares one. An atom of Rh (4.0 Å from the guest) lies off the sites, or shares one.", "guest's nearest atoms' distances, Å": {"Rh": [2.63, 2.64, 2.71, 2.71, 2.74, 2.74, 2.77, 2.77, 2.79, 2.79, 2.8, 2.8]}}}, "hops": [{"from": "B", "to": "A", "top, eV": null, "note": "No saddle was shown to join these forms. The path is a learned potential's or a straight one, which DFT checked only by single points."}, {"from": "A", "to": "B", "top, eV": null, "note": "No saddle was shown to join these forms. The path is a learned potential's or a straight one, which DFT checked only by single points."}, {"from": "B", "to": "C", "in which": "an atom of Rh moves 1.69 Å, an atom of Rh moves 1.66 Å and an atom of Rh moves 1.03 Å", "top, eV": 0.46}, {"from": "C", "to": "B", "in which": "an atom of Rh moves 1.69 Å, an atom of Rh moves 1.66 Å and an atom of Rh moves 1.03 Å", "top, eV": 0.46}]}, "notes_on_the_results": {"doubts": ["The fixed cell holds 0.73 eV of strain with the lowest interstitial, and in a larger one its energy would probably be lower by half of that or more.", "The fixed cell holds 0.75 eV of strain with the highest saddle, and in a larger one its energy would probably be lower by half of that or more.", "At a limiting saddle it's mostly the host's atoms that move, so its prefactor assumes a quantum of 20 meV for them.", "With the quicker settings, which chose the path, r²SCAN's barrier was 0.46 eV."]}, "run_times": ["a perfect crystal, relaxed in r²SCAN in VASP, 3 runs (1 atoms): 52 to 137 s each on 32 vCPUs (AMD EPYC, Intel Xeon).", "a perfect crystal, relaxed in PBEsol in VASP, 2 runs (1 atoms): 45 to 50 s each on 32 vCPUs (AMD EPYC).", "a perfect crystal, relaxed in RPBE in VASP, 2 runs (1 atoms): 49 s each on 32 vCPUs (AMD EPYC).", "a perfect crystal, relaxed in r²SCAN+rVV10 in VASP, 2 runs (1 atoms): 92 to 98 s each on 32 vCPUs (AMD EPYC).", "a reference gas, relaxed in r²SCAN in VASP, with its vibrations, 3 runs (2 atoms): 191 to 381 s each on 16 vCPUs (AMD EPYC, Intel Xeon).", "a reference gas, relaxed in PBEsol in VASP, with its vibrations, 3 runs (2 atoms): 65 to 195 s each on 16 vCPUs (AMD EPYC).", "a reference gas, relaxed in RPBE in VASP, with its vibrations, 3 runs (2 atoms): 65 to 102 s each on 16 vCPUs (AMD EPYC).", "a reference gas, relaxed in r²SCAN+rVV10 in VASP, with its vibrations, 3 runs (2 atoms): 435 to 550 s each on 16 vCPUs (AMD EPYC, Intel Xeon).", "single points in r²SCAN and r²SCAN+rVV10 in VASP, with Bader charges by critic2, and r²SCAN's levels on the fine mesh, 4 runs (108 to 109 atoms): 3,563 to 7,410 s each on 32 vCPUs (AMD EPYC).", "a PBEsol single point in VASP, on the coarse mesh, 4 runs (108 to 109 atoms): 1,050 to 1,279 s each on 16 vCPUs (AMD EPYC, Intel Xeon).", "a RPBE single point in VASP, on the coarse mesh, 4 runs (108 to 109 atoms): 950 to 1,861 s each on 16 vCPUs (AMD EPYC, Intel Xeon).", "a search for forms and paths with the learned potential PET-OMat-S 1.0, which only proposes structures (109 atoms): 632 s on 8 vCPUs (AMD EPYC).", "a search for forms and paths with the learned potential PET-MAD-S 1.6, which only proposes structures (109 atoms): 769 s on 8 vCPUs (AMD EPYC).", "the choice of the next runs, with any further paths from the learned potential PET-OMat-S 1.0, 8 runs: 3 to 6 s each on 4 vCPUs (AMD EPYC).", "a r²SCAN single point in VASP, to screen a proposed structure, 29 runs (109 atoms): 756 to 2,312 s each on 16 vCPUs (AMD EPYC, Intel Xeon).", "a r²SCAN relaxation in VASP, with the guest's force constants, 3 runs (109 atoms): 1,823 to 5,329 s each on 32 vCPUs (AMD EPYC).", "a r²SCAN search for a saddle in VASP, with the guest's force constants and a descent to its ends (109 atoms): 11,587 s on 32 vCPUs (Intel Xeon).", "PBEsol single points in VASP, with and without spin, 2 runs (109 atoms): 1,940 to 2,502 s each on 16 vCPUs (AMD EPYC, Intel Xeon)."]}